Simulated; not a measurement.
{"reaction": "RuF5 + SiH2Cl2 → RuClF4 + SiH2ClF", "what": "Exchange of ligands in the gas: F on Ru changes places with Cl on the Si of SiH2Cl2.", "about": "One reaction of two uncharged molecules in the gas. The first is a precursor for atomic layer or chemical vapour deposition, a fragment of one or the product of its earlier exchanges, and the other a co-reactant, etchant, by-product or radical that it may meet. Such reactions run where doses overlap, and are only analogues of those on a surface. The reaction was listed by rule, so the same pair may react faster in another way, and its molecules may never have been made. Each is taken as a monomer, though some, such as BH3 and many of Al's, dimerise. Formulas show which atoms are joined, and no multiple bonds.", "method": {"program": "PySCF 2.15.1, in Gaussian basis sets with density fitting. Elements beyond Kr have scalar-relativistic core potentials, and lighter ones no relativity.", "search": "The learned potential OrbMol-v2 searched each molecule's shapes, conformers and spins. It sought the path from random guesses with the bonds half made, and by drawing the free molecules together, and followed each saddle down on both sides. Isomers of one complex are taken to interconvert freely.", "structures": "The lowest few forms of each molecule and the lowest path's saddles were relaxed in ωB97X-D3(BJ), in def2-TZVP with def2-SVP on C and H. So were that path's intermediates, and the reactants' complex and the deepest one where the potential binds them by over 34 kJ/mol, in one whole spin. That functional also gave the harmonic vibrations (by finite differences), the dipoles, the Mayer bond orders and the Hirshfeld charges, whose free atoms are spherical, spin-restricted Hartree–Fock ones.", "energies": "Single points on those structures in def2-TZVPD, with no counterpoise correction. ωB97M-V is the main method, and each molecule has the spin that is lowest in it. Open shells are unrestricted, and so is a singlet saddle, pair's complex or molecule with a partly filled d shell, where ωB97X-D3(BJ) finds that lower. Those states were tested for stability only in that functional, from which the others start. The d⁰ molecules of Cr, Ru and Os were tested too, unless a doubt says otherwise, but are taken as open shells only where all four functionals prefer that by 8 kJ/mol or more, since exact exchange favours it. Other singlet molecules are restricted and untested. r²SCAN has no exact exchange, and usually puts barriers too low. Spin–orbit coupling is left out, but for the levels of free O, OH and halogen atoms, which are from separate first-order PBE0 runs in our DFT code.", "CCSD(T)": "On restricted Hartree–Fock orbitals with a frozen core, in def2-TZVPP, plus MP2's change on going to def2-QZVPP. It isn't extrapolated to a complete basis. Transition metals' outer s and p shells, and the d shells of Ga to Br and In to I, are correlated in these valence bases with no counterpoise correction, which overbinds their saddles and complexes (by up to 26 kJ/mol, or 39%, in a few tests in MP2).", "thermal_terms": "Ideal gases at 1 bar, of rigid rotors with unscaled harmonic vibrations, each in one conformer. The entropy of modes under about 100 cm⁻¹ is damped by Grimme's formula. All the methods share these terms.", "rates": "Transition-state theory from the free reactants over each saddle, with Eckart's tunnelling. That is in series with their meeting, as hard spheres 5 Å across, and with the products' parting, by detailed balance with such a meeting (or for a single product, with its falling apart at kT/h). They're forward rates, in the limit of high pressure, with any complex in a steady state. An error of 10 kJ/mol changes one eightfold at 300 °C. The shared entropies' error can be tenfold too, and isn't in the spread."}, "known_errors": ["Against measurements on small molecules, ωB97M-V missed three of our five marks. Its reaction enthalpies are off by 7 kJ/mol on average (8%) in 27 cases with no transition metal, which passed, and by 20 (24%) in 14 with one, which missed. Its 16 rates of abstraction are off threefold on average, which passed. Its 12 other rates are off twentyfold, and their changes between like cases by 106%, which missed. The worst are its only two of transition metals: Ti(NMe2)4 with NH3 is ten million times too slow, for no known reason, and Fe(CO)4 with H2, which changes spin, 20,000 times too fast. Its 20 activation energies are off by 7 kJ/mol (42%), which missed. In that order CCSD(T), which lacks that Ti case, is off by 6%, 16%, elevenfold, eightfold and 21%. Four more cases have no calculated rate. Nearly all the rates are of silanes and germanes, and none is of Mo, W, Ru, Rh or Ir, nor of an exchange between centres, a silylation, an addition to an oxo or a transfer of O.", "In 47 random cases with a rate, most of them small, a separate search from other random starts gave one over ten times higher in 1 (2%), by 300,000 times, and over ten times lower in 2.", "DFT refines only the potential's lowest saddle for a stage, unless that fails. "], "molecules": {"RuF5": {"spin": "quartet", "reacting_bonds": ["Ru–F 1.83 Å, order 0.89"], "charges_e": ["Ru +1.02"], "dipole_D": 0.68, "symmetry_number": 4}, "SiH2Cl2": {"spin": "singlet", "reacting_bonds": ["Si–Cl 2.04 Å, order 1.18"], "charges_e": ["Si +0.35"], "dipole_D": 1.23, "symmetry_number": 2}, "RuClF4": {"spin": "quartet", "reacting_bonds": ["Ru–Cl 2.14 Å, order 1.23"], "charges_e": ["Ru +0.91"], "dipole_D": 0.94, "symmetry_number": 4}, "SiH2ClF": {"spin": "singlet", "reacting_bonds": ["Si–F 1.59 Å, order 1.11"], "charges_e": ["Si +0.44"], "dipole_D": 1.38, "symmetry_number": 1}}, "reaction_enthalpy_at_298_K_kJ_mol": {"ωB97M-V": -104.1, "PW6B95-D3(BJ)": -110.6, "PBE0-D3(BJ)": -103.4, "r²SCAN-D4": -102.3, "CCSD(T)": -118.3, "range": "16.0 kJ/mol, 15% of their mean size", "signs": "agree"}, "of_which_zero_point_kJ_mol": 0.7, "reaction_entropy_at_298_K_J_mol_K": 2.3, "ωB97M-V_reaction_free_energy_at_1_bar_kJ_mol": {"100 °C": -104.9, "200 °C": -105.1, "300 °C": -105.3, "400 °C": -105.5}, "paths": [{"whole_spin": "quartet", "tries": 240, "path": "The lowest found. A lower one may exist.", "stages": [{"saddle_between": "the reactants' complex and the products' complex, by descents in DFT", "imaginary_mode_cm-1": "172i", "enthalpy_over_the_free_reactants_at_298_K_kJ_mol": {"ωB97M-V": -57.5, "PW6B95-D3(BJ)": -58.4, "PBE0-D3(BJ)": -53.0, "r²SCAN-D4": -61.2, "range": "8.2 kJ/mol, 14% of their mean size", "signs": "agree"}, "of_which_zero_point_kJ_mol": 4.8, "entropy_at_298_K_J_mol_K": -178.1, "parting": ["Ru–F 2.01 Å, order 0.40", "Si–Cl 2.43 Å, order 0.53"], "forming": ["Ru–Cl 2.32 Å, order 0.79", "Si–F 1.84 Å, order 0.56"], "charge_on_the_first_reactants_atoms_e": -0.08, "spin_on_them": 2.94, "structure_Å": "Ru 0.00 0.00 0.00; F -0.05 1.22 -1.36; F -1.66 0.50 0.54; F 0.91 1.12 1.07; F 0.03 -1.34 1.25; F -0.78 -1.34 -1.28; Cl 1.98 -3.18 -3.12; Si 0.34 -2.62 -1.99; H 0.29 -3.50 -0.82; H -0.69 -2.73 -3.04; Cl 1.84 -0.98 -1.01"}], "lowest_complexes_found": [{"what": "the products' complex", "enthalpy_over_the_free_reactants_at_298_K_kJ_mol": {"ωB97M-V": -138.5, "PW6B95-D3(BJ)": -141.0, "PBE0-D3(BJ)": -130.4, "r²SCAN-D4": -141.8, "range": "11.4 kJ/mol, 8% of their mean size", "signs": "agree"}, "entropy_at_298_K_J_mol_K": -156.1, "parting": ["Ru–F 2.17 Å, order 0.24", "Si–Cl 4.25 Å, order 0.00"], "forming": ["Ru–Cl 2.21 Å, order 1.16", "Si–F 1.66 Å, order 0.82"], "charge_on_the_first_reactants_atoms_e": -0.15, "spin_on_them": 2.76}, {"what": "the reactants' complex", "enthalpy_over_the_free_reactants_at_298_K_kJ_mol": {"ωB97M-V": -85.7, "PW6B95-D3(BJ)": -83.7, "PBE0-D3(BJ)": -81.2, "r²SCAN-D4": -88.1, "range": "6.9 kJ/mol, 8% of their mean size", "signs": "agree"}, "entropy_at_298_K_J_mol_K": -159.0, "parting": ["Ru–F 1.86 Å, order 0.76", "Si–Cl 2.13 Å, order 0.87"], "forming": ["Ru–Cl 2.48 Å, order 0.55", "Si–F 2.69 Å, order 0.07"], "charge_on_the_first_reactants_atoms_e": -0.22, "spin_on_them": 3.0}]}], "rates": {"°C": [100, 200, 300, 400], "log10_rate_constant_cm3_per_molecule_and_s": {"ωB97M-V": [-9.6, -9.7, -10.3, -10.9], "PW6B95-D3(BJ)": [-9.6, -9.7, -10.2, -10.8], "PBE0-D3(BJ)": [-9.6, -9.9, -10.6, -11.2], "r²SCAN-D4": [-9.6, -9.6, -10.0, -10.6], "range": [0.0, 0.3, 0.6, 0.6]}, "ωB97M-V_log10_chance_per_collision": [0.0, -0.2, -0.8, -1.4], "ωB97M-V_limited_at_300_°C_by": "a saddle", "ωB97M-V_tunnelling_factor_at_the_highest_saddle": [1.0, 1.0, 1.0, 1.0]}, "doubts": ["Some of these results are doubtful; see the notes after them."], "notes_on_the_results": {"doubts": ["Its highest saddle lies below the free reactants in electronic energy, where transition-state theory overstates the rate. No barrier was sought on the way into the complex before it."]}, "run_times": ["search over shapes, conformers and spins, with the learned potential OrbMol-v2, 4 runs (5 to 6 atoms): 13 to 32 s each on 4 vCPUs (AMD EPYC, Intel Xeon).", "ωB97X-D3(BJ) relaxations and vibrations, and single points in four functionals, in PySCF, 2 runs (6 atoms): 4,537 to 6,607 s each on 16 vCPUs (AMD EPYC).", "ωB97X-D3(BJ) relaxations and vibrations, and single points in four functionals, in PySCF, 2 runs (5 atoms): 51 to 66 s each on 4 vCPUs (AMD EPYC).", "search for a reaction's path, with the learned potential OrbMol-v2, 2 runs (11 atoms): 342 to 517 s each on 16 vCPUs (AMD EPYC).", "ωB97X-D3(BJ) saddle search and vibrations, and single points in four functionals, in PySCF (11 atoms): 4,024 s on 16 vCPUs (AMD EPYC).", "ωB97X-D3(BJ) relaxation of a complex, its vibrations, and single points in four functionals, in PySCF, 2 runs (11 atoms): 1,810 to 2,181 s each on 16 vCPUs (AMD EPYC).", "CCSD(T) in a triple-zeta basis, and MP2 in that and a quadruple-zeta one, in PySCF, 2 runs (6 atoms): 1,750 to 3,148 s each on 16 vCPUs (AMD EPYC).", "CCSD(T) in a triple-zeta basis, and MP2 in that and a quadruple-zeta one, in PySCF, 2 runs (5 atoms): 50 to 63 s each on 4 vCPUs (AMD EPYC)."]}